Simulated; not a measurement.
{"material": "I-42d CuAlS₂(101) on P6₃/mmc BN(0001)", "family": "junctions of semiconductors and insulators", "design": {"substrate": "BN", "film": "CuAlS2", "fit": 1}, "method": "One abrupt interface between two stoichiometric slabs in vacuum, at 0 K, with the film strained to the substrate. Indices are on the axes of each space group's standard setting. Each crystal was relaxed beforehand in r²SCAN+rVV10 in VASP. The learned potential PET-MAD ranked its faces and endings, and with D3 chose the arrangement, and but for magnetic metals and some other magnets set the film's thinning and inner displacements and each slab's far face, which DFT holds as they are. r²SCAN+rVV10 in our DFT code (PAW, 480 eV, dipole correction) relaxed up to 6 Å on each side of the interface, and the same atoms of each slab alone, for up to three pairs of endings. The values are those of the pair with the highest work of separation less the cost of its two cuts, which is the potential's. Band edges are those of the unstrained bulk crystals in HSE06, plus any spin–orbit shift from r²SCAN in VASP, lined up by the atoms' potentials in each slab's middle, and followed to the interface along any field there.", "check_against_measurements": {"summary": "The valence offsets were compared with published measurements on 103 pairs, whatever face was measured, and the conduction offsets on 40, many of them derived from measured gaps. They were 0.91 and 0.93 eV off (root mean square). Half of the valence offsets were within 0.38 eV, but 19 missed by over 1 eV, and the worst by 3.9 eV. Sorted afterwards, those with a face that is said to be made neutral by a partly filled plane, or with a warning of a field, did no better than predicting no change, and those with a gap of over 6 eV were about 1.2 eV off. The work and the dipole are unchecked. About a fifth of the library was added after this comparison: most of its magnets, ordered alloys and semimetals, every crystal of over 24 atoms, and those with Pr, Nd or a noble gas.", "properties": {"valence offset": {"bar": "missed, with a mean error in a change of 0.92 eV, against a bar of 0.35 and 1.76 for predicting no change", "least_change_taken_as_resolved": "0.95 eV"}, "conduction offset": {"bar": "missed, with a mean error in a change of 0.70 eV, against a bar of 0.35 and 1.42 for predicting no change", "least_change_taken_as_resolved": "0.95 eV"}}}, "known_limit": "Where a line on other endings gives only their values, their warnings weren't printed. Such an ending may have a field, charge in its bands, next to no gap or rearranged atoms, as about half of those in a test of junctions did. Our DFT code often warns that a k-mesh, which is shifted off Γ, lacks the crystal's symmetry. For 107 bulk crystals with that warning, the HSE06 gaps were within 0.1 eV of VASP's. Its effect on the slabs is untested.", "warnings": ["Nothing tests whether the two crystals would react, or whether this interface could be grown. Other faces, endings or oxygen contents can give very different values."], "substrate": {"formula": "BN", "space_group": "P6_3/mmc", "lattice_lengths_A": [2.502, 2.502, 6.471], "face": "(0001)", "cells_in_the_ending": 1, "outer_planes_before_relaxing": "BN, BN at 3.2 Å", "hse06_gap_eV": 5.52, "r2scan_rvv10_gap_without_spin_orbit_coupling_eV": 4.72, "spin_orbit_coupling_included": false, "bare_ionisation_energy_eV": 6.58, "bare_electron_affinity_eV": 1.06}, "film": {"formula": "CuAlS2", "space_group": "I-42d", "lattice_lengths_A": [5.277, 5.277, 10.446], "face": "(101)", "cells_in_the_ending": 1, "outer_planes_before_relaxing": "Cu, S at 0.6 Å, Cu at 1.2 Å, S at 1.8 Å", "note": "The lattice lengths are the unstrained crystal's, and the bare levels the strained film's.", "hse06_gap_eV": 3.14, "r2scan_rvv10_gap_without_spin_orbit_coupling_eV": 2.24, "spin_orbit_coupling_included": true, "bare_ionisation_energy_eV": 6.29, "bare_electron_affinity_eV": 3.16}, "fit": "2 cells of CuAlS₂(101) on 12 of BN(0001), with [11-1] along [5-4-10], in 65.1 Å² and 208 atoms; the film is strained by +4.1% and +1.2% in the plane and −2.5% along its normal", "values": {"valence_offset_eV": 0.54, "conduction_offset_eV": -1.84, "work_of_separation_J_per_m2": 0.25, "shortest_distance_across_A": 3.16, "interface_dipole_eV": 0.25, "alignment": "straddling (type I), with the lower conduction edge in CuAlS₂ and the higher valence edge in CuAlS₂"}, "standard_errors": {"work_of_separation_J_per_m2": 0.01, "valence_offset_eV": 0.21, "conduction_offset_eV": 0.21, "interface_dipole_eV": 0.06, "shortest_distance_across_A": 0.03}, "definitions": {"valence_offset_eV": "The film's valence edge less the substrate's.", "conduction_offset_eV": "The film's conduction edge less the substrate's.", "work_of_separation_J_per_m2": "The energy to part the interface into two relaxed slabs, with the film still strained.", "shortest_distance_across_A": "The shortest distance between an atom of the substrate and one of the film.", "interface_dipole_eV": "How far joining raises the film's levels against the substrate's, from where a common vacuum level puts them.", "standard_errors": "Rough allowances for tied endings, a field in a slab, charge in r²SCAN's bands or a semimetal's gap on the k-mesh. They aren't statistical, and leave out the method's own error."}, "search": ["the learned potential PET-MAD, with D3's dispersion, relaxed 32 placings of 2 pairs of endings, and has a work of separation of 0.25 J/m² for this one", "BN ends, before relaxing and in one cell of its face, in BN, BN at 3.2 Å", "CuAlS₂ ends, before relaxing and in one cell of its face, in Cu, S at 0.6 Å, Cu at 1.2 Å, S at 1.8 Å"], "other_endings": ["in the same DFT with CuAlS₂ ending in S, Al at 0.6 Å, S at 1.1 Å, Al at 1.7 Å, which ranks 0.02 J/m² behind: valence offset +0.11 eV, conduction offset −2.27 eV, dipole +0.14 eV and work of separation 0.22 J/m² (its joined cell's furthest atom, of Al, moved 0.75 Å)", "another pair of endings ties with the first, in this ranking or in the potential's alone, so its values could have come first"], "bonding": "shortest distance across 3.16 Å (S–N, the film's atom first); contacts within 1.17 times their covalent radii and 0.7 Å of both atoms' shortest: none", "structure": {"cell_A": [[-1.251, 6.501, 0.0], [-10.009, 0.0, 0.0], [0.0, 0.0, 50.4]], "symbols": "B N B N B N B N B N B N B N B N B N B N B N B N B N B N B N B N B N B N B N B N B N B N B N B N B N B N B N B N B N B N B N B N B N B N B N B N B N B N B N B N B N B N B N B N B N B N B N B N B N B N B N B N B N B N B N B N B N B N B N B N B N B N B N B N B N B N B N B N B N B N B N B N S Al S Al S Cu S Cu S Al S Al S Cu S Cu S Al S Al S Cu S Cu S Al S Al S Cu S Cu S Al S Al S Cu S Cu S Al S Al S Cu S Cu S Al S Al S Cu S Cu S Al S Al S Cu S Cu", "substrate_atoms": 144, "positions_from_the_learned_potential_A": [[-7.49, 1.44, 6.71], [-6.24, 0.72, 6.71], [-6.27, 0.71, 10.04], [-7.52, 1.44, 10.03], [-7.51, 1.44, 13.4], [-6.26, 0.72, 13.4], [-6.26, 0.72, 16.64], [-7.51, 1.44, 16.64], [-7.51, 1.48, 20.0], [-6.26, 0.76, 20.0], [-6.29, 0.83, 23.36], [-7.55, 1.55, 23.33], [-8.74, 3.61, 6.71], [-7.49, 2.89, 6.71], [-7.52, 2.88, 10.04], [-8.77, 3.6, 10.03], [-8.76, 3.61, 13.4], [-7.51, 2.89, 13.4], [-7.51, 2.89, 16.64], [-8.76, 3.61, 16.64], [-8.76, 3.65, 20.0], [-7.51, 2.92, 20.0], [-7.54, 2.99, 23.33], [-8.8, 3.72, 23.33], [-9.99, 5.78, 6.71], [-8.74, 5.06, 6.71], [-8.77, 5.05, 10.04], [-10.02, 5.77, 10.03], [-10.01, 5.78, 13.4], [-8.76, 5.06, 13.4], [-8.76, 5.06, 16.64], [-10.01, 5.78, 16.64], [-10.01, 5.81, 20.0], [-8.76, 5.09, 20.0], [-8.8, 5.16, 23.35], [-10.05, 5.89, 23.35], [-4.99, 1.44, 6.71], [-3.74, 0.72, 6.71], [-3.76, 0.71, 10.04], [-5.01, 1.44, 10.03], [-5.0, 1.44, 13.4], [-3.75, 0.72, 13.4], [-3.75, 0.72, 16.64], [-5.0, 1.44, 16.64], [-5.01, 1.48, 20.0], [-3.76, 0.76, 20.0], [-3.79, 0.83, 23.35], [-5.04, 1.55, 23.37], [-6.24, 3.61, 6.71], [-4.99, 2.89, 6.71], [-5.01, 2.88, 10.04], [-6.27, 3.6, 10.03], [-6.26, 3.61, 13.4], [-5.0, 2.89, 13.4], [-5.0, 2.89, 16.64], [-6.26, 3.61, 16.64], [-6.26, 3.65, 20.0], [-5.01, 2.92, 20.0], [-5.05, 3.0, 23.35], [-6.3, 3.72, 23.3], [-7.49, 5.78, 6.71], [-6.24, 5.06, 6.71], [-6.27, 5.05, 10.04], [-7.52, 5.77, 10.03], [-7.51, 5.78, 13.4], [-6.26, 5.06, 13.4], [-6.26, 5.06, 16.64], [-7.51, 5.78, 16.64], [-7.51, 5.81, 20.0], [-6.26, 5.09, 20.0], [-6.29, 5.16, 23.33], [-7.54, 5.88, 23.35], [-2.49, 1.44, 6.71], [-1.23, 0.72, 6.71], [-1.26, 0.71, 10.04], [-2.51, 1.44, 10.03], [-2.5, 1.44, 13.4], [-1.25, 0.72, 13.4], [-1.25, 0.72, 16.64], [-2.5, 1.44, 16.64], [-2.5, 1.48, 20.0], [-1.25, 0.76, 20.0], [-1.29, 0.83, 23.3], [-2.54, 1.55, 23.34], [-3.74, 3.61, 6.71], [-2.49, 2.89, 6.71], [-2.51, 2.88, 10.04], [-3.76, 3.6, 10.03], [-3.75, 3.61, 13.4], [-2.5, 2.89, 13.4], [-2.5, 2.89, 16.64], [-3.75, 3.61, 16.64], [-3.76, 3.65, 20.01], [-2.5, 2.92, 20.0], [-2.54, 3.0, 23.35], [-3.8, 3.72, 23.35], [-4.99, 5.78, 6.71], [-3.74, 5.06, 6.71], [-3.76, 5.05, 10.04], [-5.01, 5.77, 10.03], [-5.0, 5.78, 13.4], [-3.75, 5.06, 13.4], [-3.75, 5.06, 16.64], [-5.0, 5.78, 16.64], [-5.01, 5.81, 20.0], [-3.76, 5.09, 20.0], [-3.8, 5.16, 23.34], [-5.05, 5.89, 23.31], [-9.99, 1.44, 6.71], [-8.74, 0.72, 6.71], [-8.77, 0.71, 10.04], [-10.02, 1.44, 10.03], [-10.01, 1.44, 13.4], [-8.76, 0.72, 13.4], [-8.76, 0.72, 16.64], [-10.01, 1.44, 16.64], [-10.01, 1.48, 20.0], [-8.76, 0.76, 20.0], [-8.8, 0.83, 23.3], [-10.05, 1.55, 23.24], [-1.23, 3.61, 6.71], [-9.99, 2.89, 6.71], [-10.02, 2.88, 10.04], [-1.26, 3.6, 10.03], [-1.25, 3.61, 13.4], [-10.01, 2.89, 13.4], [-10.01, 2.89, 16.64], [-1.25, 3.61, 16.64], [-1.25, 3.65, 20.0], [-10.01, 2.92, 20.0], [-10.05, 2.99, 23.31], [-1.29, 3.72, 23.34], [-2.49, 5.78, 6.71], [-1.23, 5.06, 6.71], [-1.26, 5.05, 10.04], [-2.51, 5.77, 10.03], [-2.5, 5.78, 13.4], [-1.25, 5.06, 13.4], [-1.25, 5.06, 16.64], [-2.5, 5.78, 16.64], [-2.5, 5.81, 20.0], [-1.25, 5.09, 19.99], [-1.29, 5.16, 23.35], [-2.54, 5.88, 23.34], [-3.68, 6.17, 43.69], [-4.1, 0.39, 42.53], [-10.14, 5.8, 42.72], [-6.57, 3.17, 42.08], [-6.61, 5.42, 41.42], [-8.76, 6.14, 40.91], [-2.93, 5.16, 40.3], [-5.06, 5.86, 39.78], [-9.43, 4.84, 39.12], [-5.9, 2.24, 38.56], [-5.87, 4.47, 38.0], [-7.96, 5.18, 37.43], [-6.66, 0.9, 36.89], [-4.39, 4.89, 36.27], [-8.72, 3.89, 35.71], [-5.22, 1.32, 35.11], [-5.19, 3.57, 34.54], [-7.3, 4.22, 33.97], [-7.27, 6.45, 33.41], [-8.11, 0.66, 32.84], [-3.68, 6.14, 32.3], [-4.53, 0.37, 31.68], [-10.09, 5.85, 31.13], [-6.58, 3.24, 30.51], [-6.56, 5.5, 29.99], [-8.66, 6.13, 29.39], [-3.04, 5.1, 28.85], [-5.15, 5.77, 28.21], [-9.56, 4.8, 27.75], [-1.52, 6.05, 27.53], [-5.58, 4.64, 26.36], [-7.64, 4.76, 26.83], [-8.06, 2.92, 43.69], [-9.73, 3.64, 42.53], [-4.51, 2.55, 42.72], [-2.2, 6.42, 42.08], [-0.98, 2.17, 41.42], [-3.13, 2.89, 40.91], [-7.31, 1.91, 40.3], [-9.44, 2.61, 39.78], [-3.8, 1.59, 39.12], [-1.53, 5.49, 38.56], [-0.24, 1.21, 38.0], [-2.33, 1.93, 37.43], [-2.28, 4.15, 36.89], [-8.76, 1.64, 36.27], [-3.09, 0.64, 35.71], [-10.85, 4.57, 35.11], [-9.57, 0.32, 34.54], [-1.67, 0.97, 33.97], [-1.64, 3.2, 33.41], [-3.73, 3.91, 32.84], [-8.05, 2.89, 32.3], [-10.16, 3.62, 31.68], [-4.45, 2.6, 31.13], [-2.21, 6.49, 30.51], [-0.93, 2.25, 29.99], [-3.03, 2.87, 29.38], [-7.43, 1.85, 28.85], [-9.53, 2.52, 28.21], [-3.94, 1.55, 27.73], [-5.91, 2.79, 27.53], [-9.95, 1.4, 26.36], [-2.01, 1.51, 26.82]], "relaxed_positions_A": [[-7.49, 1.44, 6.71], [-6.24, 0.72, 6.71], [-6.27, 0.71, 10.04], [-7.52, 1.44, 10.03], [-7.51, 1.44, 13.4], [-6.26, 0.72, 13.4], [-6.26, 0.72, 16.64], [-7.51, 1.44, 16.64], [-7.51, 1.49, 19.98], [-6.26, 0.76, 19.99], [-6.29, 0.82, 23.32], [-7.54, 1.54, 23.31], [-8.74, 3.61, 6.71], [-7.49, 2.89, 6.71], [-7.52, 2.88, 10.04], [-8.77, 3.6, 10.03], [-8.76, 3.61, 13.4], [-7.51, 2.89, 13.4], [-7.51, 2.89, 16.64], [-8.76, 3.61, 16.64], [-8.77, 3.65, 19.98], [-7.51, 2.93, 19.98], [-7.54, 2.99, 23.29], [-8.79, 3.71, 23.31], [-9.99, 5.78, 6.71], [-8.74, 5.06, 6.71], [-8.77, 5.05, 10.04], [-10.02, 5.77, 10.03], [-10.01, 5.78, 13.4], [-8.76, 5.06, 13.4], [-8.76, 5.06, 16.64], [-10.01, 5.78, 16.64], [-10.02, 5.82, 19.98], [-8.76, 5.1, 19.98], [-8.79, 5.16, 23.32], [-10.05, 5.88, 23.31], [-4.99, 1.44, 6.71], [-3.74, 0.72, 6.71], [-3.76, 0.71, 10.04], [-5.01, 1.44, 10.03], [-5.0, 1.44, 13.4], [-3.75, 0.72, 13.4], [-3.75, 0.72, 16.64], [-5.0, 1.44, 16.64], [-5.01, 1.49, 19.99], [-3.76, 0.76, 19.99], [-3.79, 0.82, 23.32], [-5.04, 1.54, 23.34], [-6.24, 3.61, 6.71], [-4.99, 2.89, 6.71], [-5.01, 2.88, 10.04], [-6.27, 3.6, 10.03], [-6.26, 3.61, 13.4], [-5.0, 2.89, 13.4], [-5.0, 2.89, 16.64], [-6.26, 3.61, 16.64], [-6.26, 3.65, 19.98], [-5.01, 2.93, 19.99], [-5.04, 2.99, 23.31], [-6.29, 3.71, 23.28], [-7.49, 5.78, 6.71], [-6.24, 5.06, 6.71], [-6.27, 5.05, 10.04], [-7.52, 5.77, 10.03], [-7.51, 5.78, 13.4], [-6.26, 5.06, 13.4], [-6.26, 5.06, 16.64], [-7.51, 5.78, 16.64], [-7.51, 5.82, 19.98], [-6.26, 5.1, 19.98], [-6.29, 5.16, 23.29], [-7.54, 5.88, 23.32], [-2.49, 1.44, 6.71], [-1.23, 0.72, 6.71], [-1.26, 0.71, 10.04], [-2.51, 1.44, 10.03], [-2.5, 1.44, 13.4], [-1.25, 0.72, 13.4], [-1.25, 0.72, 16.64], [-2.5, 1.44, 16.64], [-2.51, 1.48, 19.98], [-1.26, 0.76, 19.98], [-1.28, 0.82, 23.27], [-2.54, 1.54, 23.33], [-3.74, 3.61, 6.71], [-2.49, 2.89, 6.71], [-2.51, 2.88, 10.04], [-3.76, 3.6, 10.03], [-3.75, 3.61, 13.4], [-2.5, 2.89, 13.4], [-2.5, 2.89, 16.64], [-3.75, 3.61, 16.64], [-3.76, 3.65, 19.98], [-2.51, 2.93, 19.99], [-2.54, 2.99, 23.32], [-3.79, 3.71, 23.32], [-4.99, 5.78, 6.71], [-3.74, 5.06, 6.71], [-3.76, 5.05, 10.04], [-5.01, 5.77, 10.03], [-5.0, 5.78, 13.4], [-3.75, 5.06, 13.4], [-3.75, 5.06, 16.64], [-5.0, 5.78, 16.64], [-5.01, 5.82, 19.99], [-3.76, 5.1, 19.98], [-3.79, 5.16, 23.3], [-5.04, 5.88, 23.28], [-9.99, 1.44, 6.71], [-8.74, 0.72, 6.71], [-8.77, 0.71, 10.04], [-10.02, 1.44, 10.03], [-10.01, 1.44, 13.4], [-8.76, 0.72, 13.4], [-8.76, 0.72, 16.64], [-10.01, 1.44, 16.64], [-10.01, 1.48, 19.98], [-8.76, 0.76, 19.98], [-8.79, 0.82, 23.27], [-10.05, 1.55, 23.21], [-1.23, 3.61, 6.71], [-9.99, 2.89, 6.71], [-10.02, 2.88, 10.04], [-1.26, 3.6, 10.03], [-1.25, 3.61, 13.4], [-10.01, 2.89, 13.4], [-10.01, 2.89, 16.64], [-1.25, 3.61, 16.64], [-1.26, 3.65, 19.98], [-10.02, 2.93, 19.98], [-10.05, 2.99, 23.28], [-1.29, 3.71, 23.32], [-2.49, 5.78, 6.71], [-1.23, 5.06, 6.71], [-1.26, 5.05, 10.04], [-2.51, 5.77, 10.03], [-2.5, 5.78, 13.4], [-1.25, 5.06, 13.4], [-1.25, 5.06, 16.64], [-2.5, 5.78, 16.64], [-2.51, 5.82, 19.98], [-1.26, 5.1, 19.98], [-1.29, 5.16, 23.31], [-2.54, 5.88, 23.31], [-3.68, 6.18, 43.71], [-4.1, 0.39, 42.55], [-10.14, 5.8, 42.74], [-6.57, 3.17, 42.1], [-6.61, 5.43, 41.45], [-8.76, 6.15, 40.93], [-2.93, 5.16, 40.32], [-5.06, 5.86, 39.8], [-9.43, 4.84, 39.14], [-5.9, 2.24, 38.58], [-5.87, 4.47, 38.03], [-7.96, 5.18, 37.45], [-6.66, 0.91, 36.91], [-4.39, 4.89, 36.29], [-8.72, 3.9, 35.73], [-5.22, 1.32, 35.14], [-5.19, 3.57, 34.56], [-7.3, 4.23, 33.99], [-7.27, 6.45, 33.44], [-8.11, 0.66, 32.86], [-3.68, 6.14, 32.32], [-4.53, 0.37, 31.7], [-10.09, 5.86, 31.14], [-6.6, 3.25, 30.52], [-6.56, 5.51, 29.99], [-8.67, 6.13, 29.4], [-3.05, 5.1, 28.86], [-5.15, 5.78, 28.21], [-9.56, 4.8, 27.74], [-1.54, 6.03, 27.53], [-5.57, 4.63, 26.37], [-7.64, 4.76, 26.78], [-8.06, 2.93, 43.71], [-9.73, 3.64, 42.55], [-4.51, 2.55, 42.74], [-2.2, 6.42, 42.1], [-0.98, 2.18, 41.45], [-3.13, 2.89, 40.93], [-7.31, 1.91, 40.32], [-9.44, 2.61, 39.8], [-3.8, 1.59, 39.14], [-1.53, 5.49, 38.58], [-0.24, 1.22, 38.03], [-2.33, 1.93, 37.45], [-2.28, 4.16, 36.91], [-8.76, 1.64, 36.29], [-3.09, 0.65, 35.73], [-10.85, 4.57, 35.14], [-9.57, 0.32, 34.56], [-1.67, 0.97, 33.99], [-1.64, 3.2, 33.44], [-3.73, 3.91, 32.86], [-8.05, 2.89, 32.32], [-10.16, 3.62, 31.7], [-4.46, 2.61, 31.14], [-2.22, 6.5, 30.52], [-0.94, 2.26, 30.0], [-3.04, 2.87, 29.39], [-7.43, 1.85, 28.87], [-9.54, 2.53, 28.22], [-3.92, 1.55, 27.73], [-5.92, 2.77, 27.53], [-9.94, 1.39, 26.37], [-2.02, 1.51, 26.75]], "largest_force_eV_per_A": 0.069}, "run_times": ["structure search with the learned potential PET-MAD and D3 (208 atoms): 1,003 s on 16 vCPUs (AMD EPYC).", "r²SCAN+rVV10 potentials and edges of a bulk crystal in our DFT code, 2 runs (4 to 8 atoms): 3 to 6 s each on 16 vCPUs (AMD EPYC).", "HSE06 band edges of a bulk crystal in our DFT code, 2 runs (4 to 8 atoms): 4 to 15 s each on 16 vCPUs (AMD EPYC).", "r²SCAN+rVV10 relaxation of a slab in our DFT code, 5 runs (64 to 208 atoms): 40 to 733 s each on 16 vCPUs (AMD EPYC, Intel Xeon).", "r²SCAN+rVV10 single point of a slab in our DFT code, 5 runs (64 to 208 atoms): 22 to 177 s each on 16 vCPUs (AMD EPYC)."]}